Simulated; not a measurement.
{"property": "segregation of a dopant, solute or vacancy to a planar fault", "host": "Si", "host_structure": "diamond-cubic", "fault": "extrinsic stacking fault on (1 1 1)", "guest": "In on a site of Si, at a charge of −1", "series": ["Guests on sites of Si at the extrinsic stacking fault on (1 1 1) in diamond-cubic Si"], "definition": "A segregation energy is that of the cell with the guest at a site, less that with it at the reference, 14.5 Å from the fault's middle. A negative one means that the fault binds the guest. The cell has a uniform background of opposite charge, and no free carriers. The record is for this charge alone, which needn't be the stable one.", "method": "r²SCAN in VASP 6.6.1, with plane waves and PAW, in a fixed periodic cell of 240 sites, in which the faults lie 31 Å apart and the guest 13.3 Å from its images. The learned potential PET-MAD, which knows no charge, relaxed 24 starts, with the guest or its neighbours pushed off each site. r²SCAN relaxed every atom, from each ideal site, shaken and without symmetry. It took the PAW files Si and In_d, and our own optimiser moved the atoms. Any Bader charges are critic2's, on VASP's grid, and any moments are within the PAW spheres. The plane waves had a cutoff of 350 eV, with Gaussian smearing of 0.01 eV, and energies are taken to zero width. The k-mesh was 2×2×1, shifted off Γ. Each final structure was run with and without spin, unless it had closed shells and a gap of over 0.4 eV, and the lower state kept. HSE06 and PBEsol repeated the main sites as single points on r²SCAN's structures, at 350 and 350 eV. The structures were scaled by 0.999 for PBEsol, which brings the pure host to that functional's own volume. HSE06 began from r²SCAN's spin, at the one k-point (¼, ¼, ¼) and with a coarser grid for the orbitals, and its energies add r²SCAN's change from those to its own mesh and grid. There is no spin–orbit coupling, and no vibration or temperature. Neighbours are listed out to 2.87 Å, or to 1.22 times the nearest one's distance if that is more. The clean fault's and the perfect crystal's values are from smaller cells, with their own meshes and cutoffs. VASP's warning BRMIX is harmless where it comes from starting a charged cell with neutral atoms' densities.", "known_errors": "No segregation energy has been checked against a measurement. Wider or longer cells moved ten guests' energies by 0.003 eV (3%) on average, and at most by 0.019. A search with about three times the starts, and harder shakes, changed one of 32 cases drawn at random by over 0.01 eV: an interstitial H, by 0.08. None of those guests had a lone pair. Any checks and tests that are quoted were made in another program, our DFT code, on like cells. On 33 cases in semiconductors, the two programs' segregation energies differed on average by 0.005 eV (2%) in r²SCAN and 0.004 (2%) in HSE06, and at most by 0.04 of 1.5 eV.", "segregation_energy_on_the_site_nearest_the_fault's_middle_eV": {"r2SCAN": -0.031, "HSE06": -0.028, "PBEsol": -0.028}, "agreement": "The methods agree on the sign. They span 0.003, or 10% of their mean size.", "lowest_site_near_the_fault": {"height_ang": -4.34, "segregation_energy_eV": {"r2SCAN": -0.073, "HSE06": -0.069, "PBEsol": -0.065}}, "sites": [{"height_ang": -1.18, "segregation_energy_eV": {"r2SCAN": -0.031, "HSE06": -0.028, "PBEsol": -0.028}, "r2SCAN": {"without_the_guest": {"stacking": "cubic", "neighbours_ang": "4 Si at 2.355"}, "neighbours_ang": "1 Si at 2.510, 3 Si at 2.518", "move_off_the_site_ang": 0.01, "bader_charge_e": 0.2, "gap_on_a_mesh_that_misses_the_band_edges_eV": 0.66}}, {"height_ang": -1.96, "segregation_energy_eV": {"r2SCAN": -0.069, "HSE06": -0.065, "PBEsol": -0.061}, "r2SCAN": {"without_the_guest": {"stacking": "hexagonal", "neighbours_ang": "3 Si at 2.356, 1 Si at 2.374"}, "neighbours_ang": "3 Si at 2.514, 1 Si at 2.529", "move_off_the_site_ang": 0.02, "bader_charge_e": 0.2, "gap_on_a_mesh_that_misses_the_band_edges_eV": 0.67}}, {"height_ang": -4.34, "segregation_energy_eV": {"r2SCAN": -0.073, "HSE06": -0.069, "PBEsol": -0.065}, "r2SCAN": {"without_the_guest": {"stacking": "hexagonal", "neighbours_ang": "3 Si at 2.357, 1 Si at 2.374"}, "neighbours_ang": "3 Si at 2.514, 1 Si at 2.530", "move_off_the_site_ang": 0.01, "bader_charge_e": 0.2, "gap_on_a_mesh_that_misses_the_band_edges_eV": 0.69}}, {"height_ang": -5.13, "segregation_energy_eV": {"r2SCAN": -0.033}, "r2SCAN": {"without_the_guest": {"stacking": "cubic", "neighbours_ang": "4 Si at 2.356"}, "neighbours_ang": "1 Si at 2.513, 3 Si at 2.519", "move_off_the_site_ang": 0.01, "bader_charge_e": 0.2, "gap_on_a_mesh_that_misses_the_band_edges_eV": 0.68}}, {"height_ang": -13.76, "segregation_energy_eV": {"r2SCAN": -0.001}, "r2SCAN": {"without_the_guest": {"stacking": "cubic", "neighbours_ang": "4 Si at 2.355"}, "neighbours_ang": "3 Si at 2.512, 1 Si at 2.517", "move_off_the_site_ang": 0.0, "bader_charge_e": 0.2, "gap_on_a_mesh_that_misses_the_band_edges_eV": 0.76}}, {"height_ang": 14.54, "role": "the reference", "stands_at_eV": 0.0, "r2SCAN": {"without_the_guest": {"stacking": "cubic", "neighbours_ang": "4 Si at 2.355"}, "neighbours_ang": "3 Si at 2.511, 1 Si at 2.516", "move_off_the_site_ang": 0.0, "bader_charge_e": 0.2, "gap_on_a_mesh_that_misses_the_band_edges_eV": 0.76}}], "clean_fault_r2SCAN": {"energy_mJ_per_m2": 42.3, "expansion_along_the_normal_ang": 0.036, "volume_for_each_site_ang3": 20.15}, "perfect_crystal_r2SCAN": {"space_group": "Fd-3m (227)", "unstrained_cell_to_which_the_indices_refer": {"a_ang": 5.44, "b_ang": 5.44, "c_ang": 5.44, "alpha": 90.0, "beta": 90.0, "gamma": 90.0}, "bulk_modulus_at_fixed_shape_and_sites_GPa": 98, "unstrained_gap_on_its_own_denser_mesh_eV": 0.78}, "structures_r2SCAN": {"about": "The atoms are those nearest the guest, in Å from it, with z along the fault's normal.", "cell_ang": [[11.54, -6.663, 0.0], [0.0, 13.325, 0.0], [0.0, 0.0, 31.444]], "at_a_height_of_-1.18_ang": ["In 0.000 0.000 0.000", "Si 0.001 0.000 2.510", "Si -2.056 -1.187 -0.838", "Si 2.056 -1.187 -0.838", "Si 0.000 2.374 -0.838", "Si 1.929 3.372 -0.006", "Si 3.885 -0.016 -0.006", "Si -1.956 -3.357 -0.006", "Si 1.955 -3.357 -0.005", "Si -3.885 -0.016 -0.006", "Si -1.929 3.372 -0.006", "Si 1.932 1.115 3.187", "Si 0.000 -2.229 3.187", "Si -1.930 1.115 3.188", "Si -1.950 -1.126 -3.181", "Si 1.949 -1.126 -3.181", "Si -0.001 2.251 -3.181", "Si -0.001 0.000 -3.916"], "at_the_reference": ["In 0.000 0.000 0.000", "Si 2.050 1.183 -0.839", "Si 0.000 -2.367 -0.839", "Si -2.050 1.184 -0.839", "Si 0.000 0.001 2.516", "Si 1.956 3.356 -0.014", "Si -1.928 -3.372 -0.014", "Si 1.929 -3.372 -0.014", "Si -3.884 0.016 -0.014", "Si -1.955 3.356 -0.014", "Si 3.885 0.016 -0.014", "Si -1.932 -1.115 3.181", "Si 1.932 -1.115 3.181", "Si 0.000 2.232 3.181", "Si 1.956 1.129 -3.166", "Si 0.000 -2.259 -3.166", "Si -1.956 1.129 -3.166"]}, "run_times": ["r²SCAN relaxation of the perfect crystal, in VASP (2 atoms): 40 s on 16 vCPUs (AMD EPYC).", "r²SCAN relaxation of a fault, with single points of it and of the perfect crystal, in VASP (20 atoms): 206 s on 32 vCPUs (AMD EPYC).", "a search of a guest's sites and forms on the learned potential PET-MAD (240 atoms): 98 s on 16 vCPUs (Intel Xeon).", "r²SCAN runs of the wide cell without a guest, in VASP, 2 runs (240 atoms): 683 to 2,368 s each on 32 vCPUs (AMD EPYC).", "r²SCAN relaxation and single point of a guest at one site, in VASP, 6 runs (240 atoms): 1,902 to 3,321 s each on 32 vCPUs (AMD EPYC).", "HSE06 single points on r²SCAN's structures, in VASP, 4 runs (240 atoms): 2,109 to 5,791 s each on 32 vCPUs (AMD EPYC).", "PBEsol search for the perfect crystal's volume, in VASP (2 atoms): 10 s on 16 vCPUs (Intel Xeon).", "PBEsol single points on r²SCAN's structures, in VASP, 4 runs (240 atoms): 534 to 1,498 s each on 32 vCPUs (AMD EPYC, Intel Xeon)."]}